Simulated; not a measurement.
{"series": "Ti at the grain boundaries of Cu (fcc)", "what_changes": "the boundary", "about": "These values are gathered from the members' own records, and the series may have further members that aren't given here. A pair of members is compared in the methods that have both. The methods disagree on it if two put it in opposite orders, each by more than any stated margin, and it's otherwise too close to tell if one is within that margin. Signs are counted likewise. A percentage is null where the mean size is within the margin. Agreement between methods doesn't show that they're right.", "quantities": [{"quantity": "segregation energy, in eV: the guest's lowest form at the boundary less its lowest in the bulk, so negative where it's bound", "methods_and_checks": ["r²SCAN relaxations, from a learned potential's search, with the other methods as single points on those structures, scaled to their own lattices. They're at 0 K, with one guest in a small periodic cell. In our tests on 14 cases in metals, twice the area moved the lowest segregation energy by 0.04 eV on average (6% of the mean size, and at most 0.20 eV), and the change in the work of separation by 0.05 eV on average (5% of the mean size, and at most 0.39 eV). Harder searches on other potentials found a form over 0.05 eV lower, in the bulk or at the boundary, in none of 40 random cases, and on the faces in 1 of 40. This sort missed its lab check, of segregation energies in metals. Differences between guests' enthalpies in one metal were off by 0.43 eV, or 139% of their measured size. The median of three of our higher-energy boundaries stood for a polycrystal. Ours is the lowest site's energy at 0 K, while a measurement is made hot, and averages over many sites."], "members": [{"member": "Σ3 (111)[1-10] symmetric tilt boundary", "r²SCAN": 0.01, "PBEsol": 0.02, "RPBE": 0.01}, {"member": "Σ11 (113)[1-10] symmetric tilt boundary", "r²SCAN": -0.17, "PBEsol": -0.18, "RPBE": -0.14}, {"member": "Σ7 (111) twist boundary", "r²SCAN": -0.22, "PBEsol": -0.21, "RPBE": -0.17}, {"member": "Σ3 (112)[1-10] symmetric tilt boundary", "r²SCAN": -0.21, "PBEsol": -0.18, "RPBE": -0.16}, {"member": "Σ9 (114)[1-10] symmetric tilt boundary", "r²SCAN": -0.42, "PBEsol": -0.41, "RPBE": -0.33}, {"member": "Σ9 (111)/(-1-15)[1-10] asymmetric tilt boundary", "r²SCAN": -0.33, "PBEsol": -0.33, "RPBE": -0.26}, {"member": "Σ27 (115)[1-10] symmetric tilt boundary", "r²SCAN": -0.41, "PBEsol": -0.4, "RPBE": -0.31}, {"member": "Σ11 (332)[1-10] symmetric tilt boundary", "r²SCAN": -0.31, "PBEsol": -0.32, "RPBE": -0.23}, {"member": "Σ5 (001) twist boundary", "r²SCAN": -0.3, "PBEsol": -0.29, "RPBE": -0.22}, {"member": "Σ13 (320)[001] symmetric tilt boundary", "r²SCAN": -0.57, "PBEsol": -0.57, "RPBE": -0.45}, {"member": "Σ9 (221)[1-10] symmetric tilt boundary", "r²SCAN": -0.23, "PBEsol": -0.24, "RPBE": -0.16}, {"member": "Σ19 (331)[1-10] symmetric tilt boundary", "r²SCAN": -0.36, "PBEsol": -0.36, "RPBE": -0.29}, {"member": "Σ13 (431)[-111] symmetric tilt boundary", "r²SCAN": -0.64, "PBEsol": -0.64, "RPBE": -0.49}, {"member": "Σ13 (510)[001] symmetric tilt boundary", "r²SCAN": -0.86, "PBEsol": -0.82, "RPBE": -0.65}, {"member": "Σ7 (321)[-111] symmetric tilt boundary", "r²SCAN": -0.58, "PBEsol": -0.58, "RPBE": -0.47}, {"member": "Σ5 (310)[001] symmetric tilt boundary", "r²SCAN": -0.82, "PBEsol": -0.8, "RPBE": -0.65}, {"member": "Σ17 (410)[001] symmetric tilt boundary", "r²SCAN": -0.84, "PBEsol": -0.81, "RPBE": -0.64}, {"member": "Σ5 (210)[001] symmetric tilt boundary", "r²SCAN": -0.39, "PBEsol": -0.39, "RPBE": -0.29}], "agreement": {"margin": 0.05, "all methods": {"on_each_member's_sign": {"agree": 17, "disagree": 0, "too_close_to_tell": 1}, "on_each_pair's_order": {"agree": 126, "disagree": 0, "too_close_to_tell": 27}}, "PBEsol against r²SCAN": {"on_each_member's_sign": {"agree": 17, "disagree": 0, "too_close_to_tell": 1}, "on_each_pair's_order": {"agree": 132, "disagree": 0, "too_close_to_tell": 21}, "mean_difference": 0.00778, "mean_absolute_difference_as_percent_of_the_mean_size": 2.6, "mean_absolute_difference_in_changes_between_members_as_percent_of_their_mean_size": 5.6}, "RPBE against r²SCAN": {"on_each_member's_sign": {"agree": 17, "disagree": 0, "too_close_to_tell": 1}, "on_each_pair's_order": {"agree": 127, "disagree": 0, "too_close_to_tell": 26}, "mean_difference": 0.0972, "mean_absolute_difference_as_percent_of_the_mean_size": 22.8, "mean_absolute_difference_in_changes_between_members_as_percent_of_their_mean_size": 22.5}}}, {"quantity": "change in the ideal work of separation, in eV for each guest, when the boundary is parted into two free faces, with the guest in its lowest form on or just under either face", "methods_and_checks": ["r²SCAN relaxations, from a learned potential's search, with the other methods as single points on those structures, scaled to their own lattices. They're at 0 K, with one guest in a small periodic cell. In our tests on 14 cases in metals, twice the area moved the lowest segregation energy by 0.04 eV on average (6% of the mean size, and at most 0.20 eV), and the change in the work of separation by 0.05 eV on average (5% of the mean size, and at most 0.39 eV). Harder searches on other potentials found a form over 0.05 eV lower, in the bulk or at the boundary, in none of 40 random cases, and on the faces in 1 of 40. This sort passed its lab check, of the sign of a guest's effect on cohesion in metals. Most of those measurements are loose, and the size of the change is unchecked."], "members": [{"member": "Σ3 (111)[1-10] symmetric tilt boundary", "r²SCAN": -0.05, "PBEsol": -0.05, "RPBE": -0.04}, {"member": "Σ11 (113)[1-10] symmetric tilt boundary", "r²SCAN": -0.04, "PBEsol": -0.03, "RPBE": -0.06}, {"member": "Σ7 (111) twist boundary", "r²SCAN": 0.05, "PBEsol": 0.04, "RPBE": 0.0}, {"member": "Σ3 (112)[1-10] symmetric tilt boundary", "r²SCAN": 0.1, "PBEsol": 0.07, "RPBE": 0.05}, {"member": "Σ9 (114)[1-10] symmetric tilt boundary", "r²SCAN": 0.25, "PBEsol": 0.25, "RPBE": 0.2}, {"member": "Σ9 (111)/(-1-15)[1-10] asymmetric tilt boundary", "r²SCAN": 0.18, "PBEsol": 0.17, "RPBE": 0.11}, {"member": "Σ27 (115)[1-10] symmetric tilt boundary", "r²SCAN": 0.25, "PBEsol": 0.23, "RPBE": 0.15}, {"member": "Σ11 (332)[1-10] symmetric tilt boundary", "r²SCAN": 0.12, "PBEsol": 0.14, "RPBE": 0.07}, {"member": "Σ5 (001) twist boundary", "r²SCAN": 0.19, "PBEsol": 0.18, "RPBE": 0.12}, {"member": "Σ13 (320)[001] symmetric tilt boundary", "r²SCAN": 0.3, "PBEsol": 0.3, "RPBE": 0.21}, {"member": "Σ9 (221)[1-10] symmetric tilt boundary", "r²SCAN": -0.04, "PBEsol": -0.02, "RPBE": -0.08}, {"member": "Σ19 (331)[1-10] symmetric tilt boundary", "r²SCAN": 0.07, "PBEsol": 0.08, "RPBE": 0.04}, {"member": "Σ13 (431)[-111] symmetric tilt boundary", "r²SCAN": 0.28, "PBEsol": 0.29, "RPBE": 0.16}, {"member": "Σ13 (510)[001] symmetric tilt boundary", "r²SCAN": 0.62, "PBEsol": 0.58, "RPBE": 0.41}, {"member": "Σ7 (321)[-111] symmetric tilt boundary", "r²SCAN": 0.24, "PBEsol": 0.24, "RPBE": 0.15}, {"member": "Σ5 (310)[001] symmetric tilt boundary", "r²SCAN": 0.62, "PBEsol": 0.6, "RPBE": 0.44}, {"member": "Σ17 (410)[001] symmetric tilt boundary", "r²SCAN": 0.54, "PBEsol": 0.52, "RPBE": 0.35}, {"member": "Σ5 (210)[001] symmetric tilt boundary", "r²SCAN": 0.08, "PBEsol": 0.08, "RPBE": 0.0}], "agreement": {"margin": 0.05, "all methods": {"on_each_member's_sign": {"agree": 11, "disagree": 0, "too_close_to_tell": 7}, "on_each_pair's_order": {"agree": 120, "disagree": 0, "too_close_to_tell": 33}}, "PBEsol against r²SCAN": {"on_each_member's_sign": {"agree": 14, "disagree": 0, "too_close_to_tell": 4}, "on_each_pair's_order": {"agree": 126, "disagree": 0, "too_close_to_tell": 27}, "mean_difference": -0.005, "mean_absolute_difference_as_percent_of_the_mean_size": 5.7, "mean_absolute_difference_in_changes_between_members_as_percent_of_their_mean_size": 8.1}, "RPBE against r²SCAN": {"on_each_member's_sign": {"agree": 11, "disagree": 0, "too_close_to_tell": 7}, "on_each_pair's_order": {"agree": 120, "disagree": 0, "too_close_to_tell": 33}, "mean_difference": -0.0822, "mean_absolute_difference_as_percent_of_the_mean_size": 37.3, "mean_absolute_difference_in_changes_between_members_as_percent_of_their_mean_size": 28.3}}}]}